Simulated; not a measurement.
{"formula": "Sr4Au9Al13", "space_group": "P-6m2", "property": "orbital make-up of the electronic states", "method": {"name": "r²SCAN, with Löwdin's projections of the states", "program": "our DFT code", "known_error": "In our tests on 61 crystals, our DFT code and VASP agreed within 0.05 eV on a centre and 1 point on a share nine times in ten, but another choice of orbitals often changes a share by 10 to 60% of itself, and typically moves a centre by 0.1 eV, or by 0.3 for an early metal's d and 0.7 for a metal's p."}, "notes": ["Our DFT code projects the states on free atoms' orbitals, made orthogonal by Löwdin's method, and our own script averages over energy, so counts and shares are approximate.", "A shell's centre is the mean energy of the middle 80% of its filled states, over all its element's atoms, and its marks are the means around their 10% and 90% points. Its count includes its share of the bonds, so a formally empty shell has one too.", "Energies are from the Fermi level, and states are counted down to −12 eV, or −17 for Al 3p. A shell may have gaps between its marks, so its centre is a mean and needn't be a level. Weight in a distant band can pull a mark far out, and the centre too.", "Densities of states are of both spins, and are converged to about 5%, except beside narrow peaks and in dips. Those at the Fermi level are averaged over about 0.1 eV, so beside a steep edge they take in its tail.", "The rest of the states lies in shells that aren't named, such as most elements' outer s, or in no orbital, as between the atoms. Most metals' empty p shells aren't projected on, so their neighbours' counts and shares take in part of that weight.", "The empty d shell of Sr is projected on for the shares, and not for the counts.", "The d shell of Sr is wide enough to take in part of the neighbours' states, so its weight at the Fermi level can be too high.", "These states are calculated without spin–orbit coupling, which would split Au 5d."], "structure": {"cell": {"a": 11.806, "c": 4.284}, "sites": [["Sr", "1a", 0, 0, 0], ["Sr", "3k", 0.4623, 0.5377, 0.5], ["Au", "3j", 0.2081, 0.7919, 0], ["Au", "3j", 0.5818, 0.4182, 0], ["Au", "3k", 0.874, 0.126, 0.5], ["Al", "1c", "1/3", "2/3", 0], ["Al", "3k", 0.134, 0.866, 0.5], ["Al", "3k", 0.7479, 0.2521, 0.5], ["Al", "6l", 0.3223, 0.0438, 0]], "relaxed_in": "r²SCAN", "starting_structure": "a guess, made by putting other elements into another crystal's structure, and relaxing or resizing it with learned potentials"}, "values": {"filled_shells": {"Au 5d": {"electrons_per_atom": 9.6, "centre_eV": -5.67, "lower_mark_eV": -6.7, "upper_mark_eV": -4.3}, "Al 3p": {"electrons_per_atom": 2.4, "centre_eV": -3.45, "lower_mark_eV": -7.7, "upper_mark_eV": -0.5}}, "states_at_the_fermi_level_per_eV_per_atom": 0.34, "mean_states_per_eV_per_atom_in_ranges_from_the_fermi_level": {"−1.5 to 0 eV": 0.39, "−0.3 to 0 eV": 0.38, "0 to 0.3 eV": 0.31, "0 to 1.5 eV": 0.3}, "shares_at_the_fermi_level_percent": {"Al 3p": 53, "Sr 4d": 19, "Au 5d": 8, "the rest": 19}, "states_at_the_fermi_level_per_eV_per_atom_of_its_element": {"Sr 4d": 0.42, "Au 5d": 0.079, "Al 3p": 0.36}}, "ground_state": {"method": "r²SCAN", "program": "our DFT code", "energy_above_hull_meV_per_atom": 0, "magnetic_order": "none"}, "notes_on_the_results": {"notes": ["Within 1.5 eV of the Fermi level the density of states, per eV and atom and averaged over about 0.1 eV, is highest (0.43) at −0.85 eV. Within 1.5 eV of the Fermi level it is lowest (0.23) at the upper end of that range."]}, "run_times": {"this_property": ["Our DFT code, r²SCAN single point with density of states, 2 runs (26 atoms, 128 k-points, 735-point k-mesh for the density of states): 72 to 76 s each on 16 vCPUs (AMD EPYC).", "Of these, the runs added for the analysis of the shells (methods run: r²SCAN) used 19 vCPU-minutes.", "Of these, the runs added for the analysis of the Fermi level (methods run: r²SCAN) used 20 vCPU-minutes.", "A calculation may also rest on runs that weren't added for it."]}}